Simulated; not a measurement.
{"formula": "Rb5GdO4", "space_group": "Pmmn", "property": "band gap", "method": {"name": "HSE06, without phonons or spin–orbit coupling", "program": "dft", "known_error": "In our tests on 150 semiconductors to which it gave 1 to 4 eV, HSE06 missed the measured gap by 0.3 eV on average, and was up to about 1 eV too narrow in ionic ones."}, "notes": ["HSE06 with spin–orbit coupling isn't set up here for magnets.", "The remaining notes are on the crystal's structure and ground state.", "r²SCAN+rVV10 can choose the wrong magnetic order, or give one to a crystal that really has none."], "caution": "The crystal's structure or ground state is in some doubt; see the notes after the results.", "structure": {"origin_choice": 2, "cell": {"a": 8.462, "b": 8.958, "c": 6.551}, "sites": [["Rb", "2a", 0.25, 0.25, 0.1667], ["Rb", "8g", 0.0148, 0.5609, 0.2599], ["Gd", "2b", 0.25, 0.75, 0.7848], ["O", "4e", 0.25, 0.5429, 0.9642], ["O", "4f", 0.5302, 0.25, 0.3901]], "relaxed_in": "r²SCAN+rVV10", "starting_structure": "a guess, made by putting other elements into another crystal's structure, and relaxing or resizing it with learned potentials"}, "values": {"band_gap_eV": 3.04, "gap_type": "direct", "valence_top_at": "Γ", "conduction_bottom_at": "Γ", "least_direct_gap_eV": 3.04, "band_gap_with_spin_orbit_eV": null}, "ground_state": {"method": "r²SCAN+rVV10", "program": "dft", "energy_above_hull_meV_per_atom": 22, "band_gap_eV": 1.97, "magnetic_order": "ferromagnetic", "kind_of_order_is_decided_in_this_method": false}, "notes_on_the_results": {"notes": ["Both edges belong to the majority spin.", "The remaining notes are on the crystal's structure and ground state.", "The magnetic order is undecided, since the lowest states are too close to rank with confidence."]}, "run_times": {"this_property": ["HSE06 single point with band energies (20 atoms, 16 k-points, bands at 1 k-point, spin-polarised): 73 s on 16 vCPUs (Intel Xeon)."]}}